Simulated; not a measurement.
{"formula": "ScSiSe3", "space_group": "R-3", "property": "infrared spectrum", "method": {"name": "r²SCAN+rVV10, from the harmonic vibrations at Γ and the Born charges, with the response to a field in r²SCAN", "program": "dft", "known_error": "In our tests of r²SCAN on 200 measured infrared and Raman lines of 41 crystals, half of the frequencies were within 1.6% and nine in ten within 7%, soft ones worst, but no intensity was compared with a measurement."}, "notes": ["By symmetry, the optical modes are 5Ag + 5Eg, seen in Raman spectra alone; and 4Au + 4Eu, seen in infrared spectra alone.", "The lines are at their harmonic, transverse frequencies. Stability away from Γ wasn't calculated. Only some are described one by one, mostly the strongest. Intensities are areas, averaged over directions and for a mole of the formula as it's written. A relative one has the largest as 100, and is null where symmetry forbids the line. Brackets give the direction of the field that is absorbed. Only the main shares of the kinetic energy are given.", "The remaining notes are on the crystal's structure and ground state.", "The gap in r²SCAN+rVV10 is typically 20 to 30% too narrow, by our tests."], "values": {"infrared_active_lines": 8, "strongest_line_cm-1": 199, "its_intensity_km_per_mol": 1029, "total_intensity_km_per_mol": 1806, "highest_polar_longitudinal_frequency_cm-1": 438, "lines": [{"frequency_cm-1": 80, "symmetry": "Ag", "relative_intensity": null, "raman_active": true, "kinetic_energy": "Se 73%, Sc 27%", "motion": "turns Si₂Se₆ groups"}, {"frequency_cm-1": 199, "symmetry": "Eu (⊥ c)", "relative_intensity": 100, "raman_active": false, "kinetic_energy": "Sc 78%, Se 22%", "motion": "stretches Sc–Se"}, {"frequency_cm-1": 304, "symmetry": "Au (∥ c)", "relative_intensity": 8, "raman_active": false, "kinetic_energy": "Sc 41%, Si 33%, Se 26%", "motion": "stretches Sc–Se"}, {"frequency_cm-1": 415, "symmetry": "Eu (⊥ c)", "relative_intensity": 64, "raman_active": false, "kinetic_energy": "Si 82%, Se 18%", "motion": "stretches Si–Se antisymmetrically"}, {"frequency_cm-1": 571, "symmetry": "Ag", "relative_intensity": null, "raman_active": true, "kinetic_energy": "Si 99%", "motion": "stretches Si–Si"}], "all_absorbing_lines_cm-1": [109, 137, 143, 152, 199, 250, 304, 415], "their_relative_intensities": [1, 0, 0, 1, 100, 1, 8, 64]}, "structure": {"cell": {"a": 6.492, "c": 19.975}, "sites": [["Sc", "6c", 0, 0, 0.1664], ["Si", "6c", 0, 0, 0.4437], ["Se", "18f", -0.0004, 0.34, 0.5857]], "relaxed_in": "r²SCAN+rVV10", "starting_structure": "a guess, made by putting other elements into another crystal's structure, and relaxing or resizing it with learned potentials"}, "ground_state": {"method": "r²SCAN+rVV10", "program": "dft", "energy_above_hull_meV_per_atom": 0, "magnetic_order": "none"}, "notes_on_the_results": {"notes": ["The Born charges, as means over directions and each element's atoms, are 3.20 for Sc, 2.20 for Si and −1.80 for Se."]}, "run_times": {"this_property": ["r²SCAN+rVV10 finite-difference Γ-point phonons with their ground state (10 atoms, 81 k-points): 3.7 min on 16 vCPUs (Intel Xeon).", "r²SCAN DFPT permittivity and Born charges with their ground state (10 atoms, 81 k-points, 200-point k-mesh for the field's response in a reduced basis): 6.3 min on 16 vCPUs (Intel Xeon).", "Together these used 2.7 vCPU-hours."]}}